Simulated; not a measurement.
{"subject": "Diffusion of C along the Σ5 (210)[001] symmetric tilt boundary of Rh (fcc)", "series": ["Solutes and the host's own atoms diffusing along the Σ5 (210)[001] symmetric tilt boundary of Rh (fcc), in which the moving element changes", "Diffusion of C along grain boundaries of Rh (fcc), in which the boundary changes", "Diffusion of C along the Σ5 (210)[001] symmetric tilt boundary of metals, in which the host changes"], "method": "Plane-wave PAW r²SCAN, at a cutoff of 450 eV, with no spin–orbit coupling, zero-point energy, tunnelling or entropy. The periodic cell has 150 sites and one defect, 8.5 Å from its images. Its size is fixed, as are the atoms at its second boundary, 13.1 Å away. The perfect crystal's cell has 108 sites, and meshes that are about as dense. A learned potential proposed the defect's forms and the hops between them, some of several atoms at once, within about 4.5 Å of the boundary. An optimiser of ours then relaxed on r²SCAN's forces the forms that might be lowest, and the forms and saddles of the lowest routes, aiming at 0.03 eV/Å, on 5 k-points and with a Gaussian smearing of 0.25 eV. Those runs had no spin. Hops in which atoms pass from site to site in a ring round the cell were left out. Each relaxed hop was traced from end to end, in steps that move no atom by more than about 1 Å, so a short one may have no points but its ends and its top. No frequencies were calculated. Each energy is a single point on 25 k-points, with a search for lower electronic states, extrapolated from a smearing of 0.15 eV. There the program solves a few k-points and interpolates to the rest, and the search's trials take a coarser mesh. The other methods are such single points on r²SCAN's deciding structures, on 25 k-points, scaled to their own volume of Rh: PBEsol (390 eV, lengths × 0.9943) and RPBE (390 eV, lengths × 1.0142). Lengths, charges and moments are r²SCAN's. A route is a chain of hops that carries C on without end, at least partly along the named direction, and its migration barrier is its highest point over that defect's lowest form. Each activation energy counts from the lowest state in its own cell, so where the boundary binds the mover it can have a higher one than the crystal and still carry more. An activation energy adds the cost of forming that defect from the lowest state of C in the same cell, with the host's atoms taken from or given to the perfect crystal. C was made to travel only as an interstitial.", "known_errors": "In random cases without a gap, a second search, twice as hard and on another potential, changed the easiest direction's value by 0.03 eV on average (2% of the mean value), and by over 0.1 eV in 4 of 32, and the other direction's by 0.02 eV on average (1% of the mean value), and by over 0.1 eV in 3 of 32. In tests, mostly of metals' grain boundaries, a new search in a cell of about twice the area changed the easiest direction's value by 0.15 eV on average (8% of the mean value), and by over 0.1 eV in 7 of 12, and the other direction's by 0.13 eV on average (6% of the mean value), and by over 0.1 eV in 3 of 11. One ordered boundary or interface at 0 K isn't a real one, which is more disordered and has many routes.", "lab_check": "This sort missed its lab check, of activation energies in metals. Differences between guests in one metal were off by 0.41 eV, or 148% of their measured size. Differences between metals' self-diffusion were off by 0.50 eV, or 54% of their measured size. Most guests' measurements are of the triple product, which includes segregation, and were compared with the route's top over the guest in the perfect crystal. The median of three of our higher-energy boundaries stood for a polycrystal. Each was taken in its easiest direction, though a real polycrystal needs the harder ones too.", "clean_boundary": {"method": "r²SCAN", "crystal": "fcc", "sigma": 5, "disorientation_deg": 36.87, "energy_J_m2": 1.457, "excess_volume_A": 0.38, "work_of_separation_J_m2": 4.15, "roomiest_hole_radius_A": 2.2, "roomiest_hole_radius_in_the_bulk_A": 1.9, "repeat_in_coincidence_cells": 1, "found_by": "A search of 1,798 trials on interatomic potentials, ranked by the learned PET-MAD, varied the grains' slide, the boundary's number of atoms and its repeat, at the crystal's composition. r²SCAN relaxed the lowest candidates, and this is the lowest of those that ended soundly, or the simplest that ties with it."}, "in_the_perfect_crystal": [{"defect": "C on a site", "searched": {"PET-MAD": {"starts": 5, "forms": 1}, "r²SCAN": {"forms": 1}}, "forms": [{"form": "A", "C": {"neighbours_A": {"Rh": [1.96, 1.96, 1.96, 1.96, 2.0]}, "next_atom_beyond_those_A": 3.29, "Voronoi_volume_A3": 10.8, "from_the_nearest_Rh_site_A": 1.86, "Bader_charge_e": -0.52}, "over_the_lowest_form_eV": {"r²SCAN": 0.0}}], "lowest_form_over_the_lowest_state_of_C_here_eV": {"r²SCAN": 1.31, "PBEsol": 1.56, "RPBE": 1.27}}, {"defect": "C as an interstitial", "searched": {"PET-MAD": {"starts": 23, "forms": 2, "paths": 8}, "r²SCAN": {"forms": 2, "paths": 1}}, "forms": [{"form": "A", "C": {"neighbours_A": {"Rh": [2.0, 2.0, 2.0, 2.0, 2.0, 2.0]}, "next_atom_beyond_those_A": 3.34, "Voronoi_volume_A3": 8.0, "Bader_charge_e": -0.59}, "over_the_lowest_form_eV": {"r²SCAN": 0.0}}, {"form": "B", "C": {"neighbours_A": {"Rh": [1.86, 1.86, 1.86, 1.86]}, "next_atom_beyond_those_A": 3.18, "Voronoi_volume_A3": 9.7, "Bader_charge_e": -0.39}, "over_the_lowest_form_eV": {"r²SCAN": 1.24}}], "lowest_form_over_the_lowest_state_of_C_here_eV": {"r²SCAN": 0.0, "PBEsol": 0.0, "RPBE": 0.0}, "main_hops": [{"hop": 1, "between_forms": ["A", "B"], "atoms_that_move_A": [["C", 1.64]], "C_at_the_top": {"neighbours_A": {"Rh": [1.82, 1.82, 1.82]}, "next_atom_beyond_those_A": 2.25, "Voronoi_volume_A3": 9.2, "Bader_charge_e": -0.42}, "top_over_its_two_ends_eV": {"r²SCAN": [1.61, 0.37]}, "top_over_the_lowest_form_eV": {"r²SCAN": 1.61}}], "lowest_route_in_any_direction": {"hops_in_a_repeat": 2, "repeat_A": 2.69, "highest_hop": 1, "migration_barrier_eV": {"r²SCAN": 1.61, "PBEsol": 1.82, "RPBE": 1.54}}}], "at_the_boundary": [{"defect": "C on a site", "searched": {"PET-MAD": {"starts": 27, "forms": 15}, "r²SCAN": {"forms": 2}}, "forms": [{"form": "A", "C": {"height_A": 0.05, "neighbours_A": {"Rh": [1.97, 2.0, 2.0, 2.01, 2.02]}, "next_atom_beyond_those_A": 3.41, "Voronoi_volume_A3": 10.8, "from_the_nearest_Rh_site_A": 1.9, "Bader_charge_e": -0.53}, "over_the_lowest_form_eV": {"r²SCAN": 0.0}}], "lowest_form_over_the_lowest_state_of_C_here_eV": {"r²SCAN": 0.69, "PBEsol": 0.83, "RPBE": 0.63}}, {"defect": "C as an interstitial", "searched": {"PET-MAD": {"starts": 71, "forms": 21, "paths": 169}, "r²SCAN": {"forms": 5, "paths": 6, "further_tops_looked_at": 5}}, "forms": [{"form": "A", "C": {"height_A": 0.04, "neighbours_A": {"Rh": [2.0, 2.0, 2.06, 2.06, 2.1, 2.13]}, "next_atom_beyond_those_A": 3.45, "Voronoi_volume_A3": 9.3, "Bader_charge_e": -0.59}, "over_the_lowest_form_eV": {"r²SCAN": 0.0}}, {"form": "B", "C": {"height_A": 0.04, "neighbours_A": {"Rh": [1.93, 1.99, 2.0, 2.08, 2.1]}, "next_atom_beyond_those_A": 3.11, "Voronoi_volume_A3": 10.3, "Bader_charge_e": -0.52}, "over_the_lowest_form_eV": {"r²SCAN": 0.59}}, {"form": "C", "C": {"height_A": 1.1, "neighbours_A": {"Rh": [1.96, 1.97, 2.0, 2.0, 2.0]}, "next_atom_beyond_those_A": 3.0, "Voronoi_volume_A3": 9.7, "Bader_charge_e": -0.52}, "over_the_lowest_form_eV": {"r²SCAN": 0.68}}, {"form": "D", "C": {"height_A": 0.09, "neighbours_A": {"Rh": [2.03, 2.04, 2.04, 2.28, 2.33, 2.39, 2.43]}, "next_atom_beyond_those_A": 2.9, "Voronoi_volume_A3": 9.7, "Bader_charge_e": -0.56}, "over_the_lowest_form_eV": {"r²SCAN": 0.81}}, {"form": "E", "C": {"height_A": 1.21, "neighbours_A": {"Rh": [1.84, 1.9, 1.92, 1.92]}, "next_atom_beyond_those_A": 2.85, "Voronoi_volume_A3": 10.3, "Bader_charge_e": -0.43}, "over_the_lowest_form_eV": {"r²SCAN": 1.24}}], "lowest_form_over_the_lowest_state_of_C_here_eV": {"r²SCAN": 0.0, "PBEsol": 0.0, "RPBE": 0.0}, "main_hops": [{"hop": 1, "between_forms": ["A", "B"], "atoms_that_move_A": [["C", 1.57]], "C_at_the_top": {"height_A": 0.04, "neighbours_A": {"Rh": [1.9, 1.9, 1.91]}, "next_atom_beyond_those_A": 2.49, "Voronoi_volume_A3": 10.5, "Bader_charge_e": -0.45}, "top_over_its_two_ends_eV": {"r²SCAN": [0.7, 0.12]}, "top_over_the_lowest_form_eV": {"r²SCAN": 0.7}}, {"hop": 2, "between_forms": ["B", "D"], "atoms_that_move_A": [["C", 1.1]], "C_at_the_top": {"height_A": 0.05, "neighbours_A": {"Rh": [2.0, 2.01, 2.09, 2.12, 2.3, 2.36]}, "next_atom_beyond_those_A": 2.83, "Voronoi_volume_A3": 9.8, "Bader_charge_e": -0.57}, "top_over_its_two_ends_eV": {"r²SCAN": [0.32, 0.09]}, "top_over_the_lowest_form_eV": {"r²SCAN": 0.9}}, {"hop": 3, "between_forms": ["C", "D"], "atoms_that_move_A": [["C", 1.16]], "C_at_the_top": {"height_A": 0.55, "neighbours_A": {"Rh": [1.97, 1.99, 2.07, 2.08]}, "next_atom_beyond_those_A": 2.5, "Voronoi_volume_A3": 9.9, "Bader_charge_e": -0.56}, "top_over_its_two_ends_eV": {"r²SCAN": [0.44, 0.31]}, "top_over_the_lowest_form_eV": {"r²SCAN": 1.11}}, {"hop": 4, "between_forms": ["B", "B"], "atoms_that_move_A": [["C", 2.11]], "C_at_the_top": {"height_A": 0.01, "neighbours_A": {"Rh": [1.81, 1.87, 1.88]}, "next_atom_beyond_those_A": 2.65, "Voronoi_volume_A3": 11.3, "Bader_charge_e": -0.44}, "top_over_its_two_ends_eV": {"r²SCAN": [0.56, 0.56]}, "top_over_the_lowest_form_eV": {"r²SCAN": 1.14}}, {"hop": 5, "between_forms": ["A", "E"], "atoms_that_move_A": [["C", 1.69]], "C_at_the_top": {"height_A": 0.9, "neighbours_A": {"Rh": [1.84, 1.87, 1.87]}, "next_atom_beyond_those_A": 2.23, "Voronoi_volume_A3": 10.3, "Bader_charge_e": -0.45}, "top_over_its_two_ends_eV": {"r²SCAN": [1.38, 0.15]}, "top_over_the_lowest_form_eV": {"r²SCAN": 1.38}}, {"hop": 6, "between_forms": ["E", "C"], "atoms_that_move_A": [["C", 1.4]], "C_at_the_top": {"height_A": 1.15, "neighbours_A": {"Rh": [1.85, 1.87, 1.89]}, "next_atom_beyond_those_A": 2.31, "Voronoi_volume_A3": 10.3, "Bader_charge_e": -0.45}, "top_over_its_two_ends_eV": {"r²SCAN": [0.19, 0.75]}, "top_over_the_lowest_form_eV": {"r²SCAN": 1.43}}], "lowest_route_along_[001]": {"hops_in_a_repeat": 3, "repeat_A": {"[001]": 3.8, "[1-20]": 0.0}, "highest_hop": 4, "migration_barrier_eV": {"r²SCAN": 1.14, "PBEsol": 1.32, "RPBE": 1.08}}, "lowest_route_along_[1-20]": {"hops_in_a_repeat": 5, "repeat_A": {"[001]": 1.9, "[1-20]": 4.25}, "highest_hop": 6, "migration_barrier_eV": {"r²SCAN": 1.43, "PBEsol": 1.6, "RPBE": 1.35}}}], "result": {"in the perfect crystal": {"carried_in_r²SCAN_by": "C as an interstitial", "activation_energy_eV": {"r²SCAN": 1.61, "PBEsol": 1.82, "RPBE": 1.54}}, "along [001]": {"carried_in_r²SCAN_by": "C as an interstitial", "activation_energy_eV": {"r²SCAN": 1.14, "PBEsol": 1.32, "RPBE": 1.08}}, "along [1-20]": {"carried_in_r²SCAN_by": "C as an interstitial", "activation_energy_eV": {"r²SCAN": 1.43, "PBEsol": 1.6, "RPBE": 1.35}}, "segregation_energy_eV_negative_if_bound": {"r²SCAN": -1.04, "PBEsol": -1.09, "RPBE": -0.89}, "easiest_top_over_the_lowest_state_in_the_perfect_crystal_eV": {"r²SCAN": 0.1, "PBEsol": 0.24, "RPBE": 0.2}, "easiest_direction_less_the_perfect_crystal_eV": {"r²SCAN": -0.47, "PBEsol": -0.5, "RPBE": -0.46}, "agreement": "The methods agree on the sign. In r²SCAN, PBEsol and RPBE the activation energy is lower along the boundary. They span 0.04 eV, or 8% of the largest.", "with_the_segregation_energy_counted": {"about": "That difference plus the segregation energy is the change in the activation energy of the flux of C, while it's dilute and in equilibrium with the perfect crystal. A strongly bound one soon fills its sites, and then gains less.", "easiest_direction_less_the_perfect_crystal_eV": {"r²SCAN": -1.51, "PBEsol": -1.58, "RPBE": -1.34}, "agreement": "The methods agree on the sign. In r²SCAN, PBEsol and RPBE that flux has a lower activation energy along the boundary. They span 0.24 eV, or 15% of the largest."}, "log10_rates": {"about": "The common logarithm of (kT/h) exp(−E/kT), per second, with that activation energy as E. The prefactor is assumed, and entropies and correlation are left out, so it may be off by a few powers of ten.", "at_100_C": {"easiest direction": {"r²SCAN": -2.5, "PBEsol": -4.9, "RPBE": -1.7, "spread": 3.2}, "perfect crystal": {"r²SCAN": -8.9, "PBEsol": -11.7, "RPBE": -7.9, "spread": 3.8}}, "at_400_C": {"easiest direction": {"r²SCAN": 4.6, "PBEsol": 3.3, "RPBE": 5.1, "spread": 1.8}, "perfect crystal": {"r²SCAN": 1.1, "PBEsol": -0.5, "RPBE": 1.6, "spread": 2.1}}}}, "structures": {"of": "C as an interstitial, at the boundary, relaxed in r²SCAN", "cell_A": [[9.5016, -4.2492, 0.0], [0.0, 8.4984, 0.0], [0.0, 0.0, 26.248]], "boundary_at_z_A": 13.12, "symbols": "Rh Rh Rh Rh Rh Rh Rh Rh Rh Rh Rh Rh Rh Rh Rh Rh Rh Rh Rh Rh Rh Rh Rh Rh Rh Rh Rh Rh Rh Rh Rh Rh Rh Rh Rh Rh Rh Rh Rh Rh Rh Rh Rh Rh Rh Rh Rh Rh Rh Rh Rh Rh Rh Rh Rh Rh Rh Rh Rh Rh Rh Rh Rh Rh Rh Rh Rh Rh Rh Rh Rh Rh Rh Rh Rh Rh Rh Rh Rh Rh Rh Rh Rh Rh Rh Rh Rh Rh Rh Rh Rh Rh Rh Rh Rh Rh Rh Rh Rh Rh Rh Rh Rh Rh Rh Rh Rh Rh Rh Rh Rh Rh Rh Rh Rh Rh Rh Rh Rh Rh Rh Rh Rh Rh Rh Rh Rh Rh Rh Rh Rh Rh Rh Rh Rh Rh Rh Rh Rh Rh Rh Rh Rh Rh Rh Rh Rh Rh Rh Rh C", "lowest_form_A": [[0.95, 2.61, 1.15], [2.85, 0.88, 1.79], [2.85, 0.83, 24.38], [0.95, 2.54, 25.02], [0.95, 0.02, 26.21], [4.75, 2.61, 1.15], [6.65, 0.88, 1.79], [6.65, 0.83, 24.38], [4.75, 2.54, 25.02], [4.75, 0.02, 26.21], [2.85, 6.86, 1.15], [4.75, 5.13, 1.79], [4.75, 5.08, 24.38], [2.85, 6.79, 25.02], [2.85, 4.27, 26.21], [8.55, 2.61, 1.15], [10.45, 0.88, 1.79], [10.45, 0.83, 24.38], [8.55, 2.54, 25.02], [8.55, 0.02, 26.21], [6.65, 6.86, 1.15], [8.55, 5.13, 1.79], [8.55, 5.08, 24.38], [6.65, 6.79, 25.02], [6.65, 4.27, 26.21], [-0.95, 3.43, 2.69], [0.95, 1.71, 3.57], [2.85, 0.02, 4.37], [-0.95, 2.57, 5.24], [0.95, 0.87, 6.12], [0.95, 3.43, 6.9], [2.85, 1.73, 7.78], [0.95, 0.03, 8.65], [0.95, 2.59, 9.46], [2.86, 0.86, 10.33], [-0.95, 3.38, 11.22], [0.98, 1.66, 11.9], [1.05, 4.22, 13.08], [0.97, 1.62, 14.27], [-0.95, 3.36, 14.94], [2.86, 0.82, 15.84], [0.94, 2.55, 16.7], [-0.95, 4.24, 17.52], [2.85, 1.69, 18.38], [0.95, 3.38, 19.26], [0.95, 0.82, 20.05], [-0.95, 2.52, 20.93], [0.95, 4.22, 21.8], [0.95, 1.65, 22.59], [-0.95, 3.38, 23.48], [2.85, 3.43, 2.69], [4.75, 1.71, 3.57], [6.65, 0.02, 4.37], [2.85, 2.57, 5.24], [4.75, 0.87, 6.11], [4.75, 3.43, 6.9], [6.65, 1.74, 7.77], [4.75, 0.02, 8.64], [4.75, 2.59, 9.44], [6.64, 0.88, 10.3], [2.85, 3.4, 11.23], [4.75, 1.69, 11.89], [4.74, 4.21, 13.09], [4.74, 1.65, 14.28], [2.85, 3.37, 14.94], [6.63, 0.85, 15.87], [4.75, 2.55, 16.72], [2.85, 4.23, 17.52], [6.65, 1.69, 18.39], [4.75, 3.39, 19.26], [4.75, 0.82, 20.05], [2.85, 2.52, 20.93], [4.75, 4.22, 21.8], [4.75, 1.65, 22.59], [2.85, 3.38, 23.48], [0.95, 7.68, 2.69], [2.85, 5.96, 3.57], [4.75, 4.27, 4.37], [0.95, 6.82, 5.23], [2.85, 5.12, 6.11], [2.85, 7.68, 6.9], [4.75, 5.98, 7.78], [2.85, 4.27, 8.64], [2.85, 6.84, 9.44], [4.74, 5.11, 10.33], [0.97, 7.66, 11.23], [2.86, 5.94, 11.89], [2.87, 8.46, 13.09], [2.85, 5.9, 14.28], [0.97, 7.62, 14.93], [4.74, 5.07, 15.84], [2.85, 6.8, 16.72], [0.95, 8.49, 17.52], [4.75, 5.94, 18.38], [2.85, 7.64, 19.26], [2.85, 5.07, 20.05], [0.95, 6.77, 20.93], [2.85, 8.47, 21.8], [2.85, 5.9, 22.59], [0.95, 7.63, 23.48], [6.65, 3.43, 2.69], [8.55, 1.71, 3.57], [10.45, 0.02, 4.37], [6.65, 2.57, 5.23], [8.55, 0.87, 6.1], [8.55, 3.44, 6.89], [10.45, 1.74, 7.77], [8.55, 0.03, 8.64], [8.55, 2.59, 9.43], [10.47, 0.88, 10.3], [6.64, 3.4, 11.23], [8.56, 1.75, 11.87], [8.55, 4.22, 13.09], [8.55, 1.73, 14.3], [6.64, 3.38, 14.93], [10.47, 0.85, 15.87], [8.55, 2.55, 16.74], [6.65, 4.24, 17.52], [10.45, 1.69, 18.39], [8.55, 3.39, 19.28], [8.55, 0.82, 20.06], [6.65, 2.52, 20.93], [8.55, 4.22, 21.8], [8.55, 1.65, 22.59], [6.65, 3.38, 23.48], [4.75, 7.68, 2.69], [6.65, 5.96, 3.57], [8.55, 4.27, 4.37], [4.75, 6.82, 5.24], [6.65, 5.12, 6.12], [6.65, 7.68, 6.9], [8.55, 5.98, 7.79], [6.65, 4.28, 8.65], [6.66, 6.84, 9.46], [8.55, 5.1, 10.35], [4.75, 7.65, 11.23], [6.62, 5.91, 11.9], [6.55, 8.47, 13.08], [6.63, 5.87, 14.27], [4.75, 7.62, 14.94], [8.55, 5.07, 15.81], [6.65, 6.8, 16.7], [4.75, 8.48, 17.52], [8.55, 5.94, 18.38], [6.65, 7.63, 19.26], [6.65, 5.07, 20.05], [4.75, 6.77, 20.93], [6.65, 8.47, 21.8], [6.65, 5.9, 22.59], [4.75, 7.63, 23.48], [-0.95, 4.26, 13.09]], "top_of_the_easiest_route_A": [[0.95, 2.61, 1.15], [2.85, 0.88, 1.79], [2.85, 0.83, 24.38], [0.95, 2.54, 25.02], [0.95, 0.02, 26.21], [4.75, 2.61, 1.15], [6.65, 0.88, 1.79], [6.65, 0.83, 24.38], [4.75, 2.54, 25.02], [4.75, 0.02, 26.21], [2.85, 6.86, 1.15], [4.75, 5.13, 1.79], [4.75, 5.08, 24.38], [2.85, 6.79, 25.02], [2.85, 4.27, 26.21], [8.55, 2.61, 1.15], [10.45, 0.88, 1.79], [10.45, 0.83, 24.38], [8.55, 2.54, 25.02], [8.55, 0.02, 26.21], [6.65, 6.86, 1.15], [8.55, 5.13, 1.79], [8.55, 5.08, 24.38], [6.65, 6.79, 25.02], [6.65, 4.27, 26.21], [-0.95, 3.43, 2.69], [0.95, 1.71, 3.57], [2.85, 0.02, 4.37], [-0.95, 2.57, 5.24], [0.95, 0.87, 6.11], [0.95, 3.44, 6.9], [2.85, 1.74, 7.78], [0.96, 0.03, 8.64], [0.94, 2.6, 9.45], [2.85, 0.88, 10.32], [-0.94, 3.43, 11.23], [0.96, 1.7, 11.9], [0.97, 4.24, 13.09], [0.95, 1.65, 14.27], [-0.94, 3.38, 14.92], [2.85, 0.83, 15.84], [0.94, 2.55, 16.71], [-0.95, 4.23, 17.51], [2.85, 1.69, 18.38], [0.95, 3.38, 19.26], [0.95, 0.82, 20.05], [-0.95, 2.51, 20.93], [0.95, 4.22, 21.8], [0.95, 1.65, 22.59], [-0.95, 3.38, 23.48], [2.85, 3.43, 2.69], [4.75, 1.71, 3.57], [6.65, 0.02, 4.37], [2.85, 2.57, 5.24], [4.75, 0.88, 6.11], [4.75, 3.44, 6.9], [6.65, 1.74, 7.78], [4.75, 0.04, 8.65], [4.75, 2.6, 9.44], [6.65, 0.88, 10.32], [2.83, 3.44, 11.23], [4.68, 1.74, 11.88], [4.72, 4.22, 13.09], [4.68, 1.7, 14.29], [2.83, 3.39, 14.93], [6.65, 0.83, 15.84], [4.75, 2.55, 16.73], [2.84, 4.23, 17.53], [6.65, 1.68, 18.39], [4.75, 3.38, 19.27], [4.75, 0.82, 20.05], [2.85, 2.51, 20.93], [4.75, 4.22, 21.8], [4.75, 1.65, 22.59], [2.85, 3.38, 23.48], [0.95, 7.68, 2.69], [2.85, 5.96, 3.57], [4.75, 4.27, 4.37], [0.95, 6.82, 5.24], [2.85, 5.12, 6.11], [2.85, 7.69, 6.9], [4.75, 5.98, 7.78], [2.84, 4.28, 8.64], [2.86, 6.85, 9.45], [4.72, 5.1, 10.33], [0.97, 7.68, 11.23], [2.84, 5.95, 11.9], [2.83, 8.49, 13.09], [2.84, 5.9, 14.27], [0.97, 7.64, 14.93], [4.72, 5.05, 15.84], [2.86, 6.8, 16.71], [0.96, 8.48, 17.53], [4.75, 5.93, 18.39], [2.85, 7.63, 19.26], [2.85, 5.07, 20.05], [0.95, 6.76, 20.93], [2.85, 8.46, 21.8], [2.85, 5.9, 22.59], [0.95, 7.63, 23.48], [6.65, 3.43, 2.69], [8.55, 1.71, 3.57], [10.45, 0.02, 4.37], [6.65, 2.57, 5.24], [8.55, 0.88, 6.11], [8.55, 3.44, 6.9], [10.46, 1.74, 7.78], [8.55, 0.04, 8.65], [8.55, 2.6, 9.44], [10.46, 0.88, 10.32], [6.65, 3.35, 11.27], [8.63, 1.74, 11.88], [8.59, 4.22, 13.09], [8.63, 1.7, 14.29], [6.65, 3.3, 14.9], [10.45, 0.83, 15.84], [8.55, 2.55, 16.73], [6.65, 4.23, 17.51], [10.46, 1.69, 18.38], [8.55, 3.38, 19.27], [8.55, 0.82, 20.05], [6.65, 2.52, 20.93], [8.55, 4.22, 21.8], [8.55, 1.65, 22.59], [6.65, 3.38, 23.48], [4.75, 7.68, 2.69], [6.65, 5.96, 3.57], [8.55, 4.28, 4.37], [4.75, 6.82, 5.24], [6.65, 5.12, 6.12], [6.65, 7.68, 6.9], [8.55, 5.98, 7.78], [6.65, 4.28, 8.66], [6.65, 6.85, 9.43], [8.58, 5.1, 10.32], [4.74, 7.68, 11.24], [6.65, 5.87, 11.81], [6.65, 9.02, 13.07], [6.65, 5.8, 14.36], [4.74, 7.63, 14.92], [8.58, 5.05, 15.84], [6.65, 6.8, 16.74], [4.75, 8.48, 17.51], [8.55, 5.93, 18.39], [6.65, 7.63, 19.27], [6.65, 5.07, 20.05], [4.75, 6.76, 20.93], [6.65, 8.46, 21.8], [6.65, 5.9, 22.59], [4.75, 7.63, 23.48], [6.65, -1.29, 13.13]]}, "run_times": ["search for forms and paths on the learned potential PET-MAD, 12 runs (108 to 151 atoms): 1 to 357 s each on 8 vCPUs (AMD EPYC, AMD EPYC 9755).", "search for forms and paths on the learned potential PET-MAD, 2 runs (150 to 151 atoms): 24 to 1,550 s each on 16 vCPUs (AMD EPYC, AMD EPYC 9755).", "r²SCAN relaxations of forms, paths and saddles in the DFT code, 13 runs (150 to 151 atoms): 199 to 721 s each on 16 vCPUs (AMD EPYC, Intel Xeon, Intel Xeon 6975P-C).", "force constants on the learned potential PET-MAD, from which DFT's optimiser starts (150 atoms): 52 s on 8 vCPUs (AMD EPYC 9755).", "r²SCAN relaxations of forms, paths and saddles in the DFT code (150 atoms): 12 s on one H100.", "r²SCAN single point, with a search for lower electronic states, in the DFT code (150 atoms): 67 s on one H100.", "PBEsol stresses of the perfect crystal, for its lattice, in the DFT code (1 atoms): 6 s on 16 vCPUs (AMD EPYC).", "PBEsol single point, with a search for lower electronic states, in the DFT code, 5 runs (150 to 151 atoms): 26 to 35 s each on one H100.", "RPBE stresses of the perfect crystal, for its lattice, in the DFT code (1 atoms): 5 s on 16 vCPUs (AMD EPYC).", "RPBE single point, with a search for lower electronic states, in the DFT code, 5 runs (150 to 151 atoms): 28 to 37 s each on one H100.", "r²SCAN single point, with a search for lower electronic states, in the DFT code, 15 runs (108 to 151 atoms): 342 to 5,450 s each on 16 vCPUs (AMD EPYC, AMD EPYC 9755, Intel Xeon, Intel Xeon Platinum 8375C).", "r²SCAN single point, with a search for lower electronic states, in the DFT code, 2 runs (108 to 150 atoms): 39 to 61 s each on one H200.", "PBEsol single point, with a search for lower electronic states, in the DFT code, 4 runs (108 to 150 atoms): 207 to 703 s each on 16 vCPUs (AMD EPYC 9755, Intel Xeon, Intel Xeon 6975P-C).", "RPBE single point, with a search for lower electronic states, in the DFT code, 4 runs (108 to 150 atoms): 138 to 832 s each on 16 vCPUs (AMD EPYC, AMD EPYC 9R45, Intel Xeon 6975P-C).", "r²SCAN relaxations of forms, paths and saddles in the DFT code, 4 runs (108 to 109 atoms): 269 to 455 s each on 8 vCPUs (AMD EPYC, Intel Xeon).", "PBEsol single point, with a search for lower electronic states, in the DFT code (108 atoms): 25 s on one H200.", "RPBE single point, with a search for lower electronic states, in the DFT code (108 atoms): 25 s on one H200."]}